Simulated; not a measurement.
{"material": "P2₁/m Bi₂In₄S₉(100) on P-42₁m BaTe₃(001)", "family": "junctions of semiconductors and insulators", "design": {"substrate": "BaTe3", "film": "Bi2In4S9", "fit": 1}, "method": "One abrupt interface between two stoichiometric slabs in vacuum, at 0 K, with the film strained to the substrate. Indices are on the axes of each space group's standard setting. Each crystal was relaxed beforehand in r²SCAN+rVV10 in VASP. The learned potential PET-MAD ranked its faces and endings, and with D3 chose the arrangement, and but for magnetic metals and some other magnets set the film's thinning and inner displacements and each slab's far face, which DFT holds as they are. r²SCAN+rVV10 in our DFT code (PAW, 480 eV, dipole correction) relaxed up to 6 Å on each side of the interface, and the same atoms of each slab alone, for up to three pairs of endings. The values are those of the pair with the highest work of separation less the cost of its two cuts, which is the potential's less what the bare slabs gain in DFT. Band edges are those of the unstrained bulk crystals in HSE06, plus any spin–orbit shift, lined up by the atoms' potentials in each slab's middle, and followed to the interface along any field there. The spin–orbit shifts of Bi₂In₄S₉ are HSE06's own, on that build. They're how far the whole zone's edges move, against the mean potential, when the coupling is turned on. The spin–orbit shifts of BaTe₃ are from r²SCAN in VASP.", "check_against_measurements": {"summary": "The valence offsets were compared with published measurements on 103 pairs, whatever face was measured, and the conduction offsets on 40, many of them derived from measured gaps. They were 0.91 and 0.93 eV off (root mean square). Half of the valence offsets were within 0.38 eV, but 19 missed by over 1 eV, and the worst by 3.9 eV. Sorted afterwards, those with a face that is said to be made neutral by a partly filled plane, or with a warning of a field, did no better than predicting no change, and those with a gap of over 6 eV were about 1.2 eV off. The work and the dipole are unchecked. About a fifth of the library was added after this comparison: most of its magnets, ordered alloys and semimetals, every crystal of over 24 atoms, and those with Pr, Nd or a noble gas.", "properties": {"valence offset": {"bar": "missed, with a mean error in a change of 0.92 eV, against a bar of 0.35 and 1.76 for predicting no change", "least_change_taken_as_resolved": "0.95 eV"}, "conduction offset": {"bar": "missed, with a mean error in a change of 0.70 eV, against a bar of 0.35 and 1.42 for predicting no change", "least_change_taken_as_resolved": "0.95 eV"}}}, "warnings": ["Only those faces of Bi₂In₄S₉ that have small cells were tried, so it may have one of lower energy.", "Nothing tests how far the two crystals would react in time, or whether this interface could be grown. Other faces, endings or oxygen contents can give very different values."], "caution": "Some of these results are doubtful; see the notes after them.", "substrate": {"formula": "BaTe3", "space_group": "P-42_1m", "lattice_lengths_A": [7.971, 7.971, 4.426], "face": "(001)", "cells_in_the_ending": 1, "outer_planes_before_relaxing": "Te₂, Te at 1.7 Å, Ba₂ at 2.2 Å, Te at 2.7 Å (the cut goes through a plane of Te₄, and leaves it partly filled, with Te₂)", "on_the_relaxed_bare_face": "each element's outermost atom lies at a depth of 0.0 Å for Te and 2.0 Å for Ba", "hse06_gap_eV": 1.37, "r2scan_rvv10_gap_without_spin_orbit_coupling_eV": 1.07, "spin_orbit_coupling_included": true, "bare_ionisation_energy_eV": 6.11, "bare_electron_affinity_eV": 4.74}, "film": {"formula": "Bi2In4S9", "space_group": "P2_1/m", "lattice_lengths_A": [11.127, 3.925, 16.244], "face": "(100)", "cells_in_the_ending": 1, "outer_planes_before_relaxing": "S₂, In₂ at 1.4 Å, S at 2.4 Å, S at 2.9 Å (the cut goes through a plane of S₃, and leaves it partly filled, with S₂)", "on_the_relaxed_bare_face": "each element's outermost atom lies at a depth of 0.0 Å for S, 0.9 Å for In and 5.3 Å for Bi", "note": "The lattice lengths are the unstrained crystal's, and the bare levels the strained film's.", "hse06_gap_eV": 2.17, "r2scan_rvv10_gap_without_spin_orbit_coupling_eV": 2.06, "spin_orbit_coupling_included": true, "bare_ionisation_energy_eV": 7.38, "bare_electron_affinity_eV": 5.21}, "fit": "2 cells of Bi₂In₄S₉(100) on 2 of BaTe₃(001), with [010] along [100], in 127.1 Å² and 200 atoms; the film is strained by +1.6% and −1.9% in the plane and +0.1% along its normal", "values": {"valence_offset_eV": -1.06, "conduction_offset_eV": -0.26, "work_of_separation_J_per_m2": 0.34, "shortest_distance_across_A": 2.43, "interface_dipole_eV": 0.2, "alignment": "staggered (type II), with the lower conduction edge in Bi₂In₄S₉ and the higher valence edge in BaTe₃"}, "standard_errors": {}, "definitions": {"valence_offset_eV": "The film's valence edge less the substrate's.", "conduction_offset_eV": "The film's conduction edge less the substrate's.", "work_of_separation_J_per_m2": "The energy to part the interface into two relaxed slabs, with the film still strained.", "shortest_distance_across_A": "The shortest distance between an atom of the substrate and one of the film.", "interface_dipole_eV": "How far joining raises the film's levels against the substrate's, from where a common vacuum level puts them."}, "search": ["the learned potential PET-MAD, with D3's dispersion, relaxed 32 placings, and has a work of separation of 0.23 J/m² for this one", "BaTe₃ ends, before relaxing and in one cell of its face, in Te₂, Te at 1.7 Å, Ba₂ at 2.2 Å, Te at 2.7 Å (the cut goes through a plane of Te₄, and leaves it partly filled, with Te₂)", "Bi₂In₄S₉ ends, before relaxing and in one cell of its face, in S₂, In₂ at 1.4 Å, S at 2.4 Å, S at 2.9 Å (the cut goes through a plane of S₃, and leaves it partly filled, with S₂)"], "other_endings": [], "bonding": "shortest distance across 2.43 Å (S–Te, the film's atom first); contacts within 1.17 times their covalent radii and 0.7 Å of both atoms' shortest: S–Te 0.8 per nm² at 2.43 Å, In–Te 1.6 per nm² at 2.78–2.90 Å, S–Ba 2.4 per nm² at 2.98–3.66 Å", "structure": {"cell_A": [[7.971, 0.0, 0.0], [0.0, 15.942, 0.0], [0.0, 0.0, 60.48]], "symbols": "Te Te Te Ba Ba Te Te Te Te Te Te Ba Ba Te Te Te Te Te Te Ba Ba Te Te Te Te Te Te Ba Ba Te Te Te Te Te Te Ba Ba Te Te Te Te Te Te Ba Ba Te Te Te Te Te Te Ba Ba Te Te Te Te Te Te Ba Ba Te Te Te Te Te Te Ba Ba Te Te Te Te Te Te Ba Ba Te Te Te S S In In S S S In S In Bi Bi S S S S S S Bi Bi In S In S S S S S In In In In S S S S S In S In Bi Bi S S S S S S Bi Bi In S In S S S In In S S S S In In S S S In S In Bi Bi S S S S S S Bi Bi In S In S S S S S In In In In S S S S S In S In Bi Bi S S S S S S Bi Bi In S In S S S In In S S", "substrate_atoms": 80, "positions_from_the_learned_potential_A": [[1.58, 5.58, 6.57], [6.37, 2.4, 6.57], [7.96, 3.99, 8.22], [7.97, 0.02, 8.65], [3.98, 4.0, 8.65], [3.99, 0.01, 9.42], [2.31, 1.67, 10.92], [5.65, 6.31, 10.91], [1.64, 5.63, 10.96], [6.32, 2.35, 10.96], [0.0, 3.99, 12.58], [0.0, 0.0, 13.12], [3.99, 3.99, 13.12], [3.99, 0.0, 13.66], [2.38, 1.6, 15.32], [5.59, 6.37, 15.32], [1.6, 5.59, 15.35], [6.37, 2.38, 15.35], [0.0, 3.99, 17.01], [0.0, 0.0, 17.55], [3.99, 3.99, 17.55], [3.99, 0.0, 18.08], [2.38, 1.6, 19.74], [5.59, 6.37, 19.74], [1.6, 5.59, 19.78], [6.37, 2.38, 19.78], [0.0, 3.99, 21.44], [0.0, 0.0, 21.97], [3.99, 3.99, 21.97], [3.99, 0.0, 22.51], [2.3, 1.54, 24.15], [5.47, 6.35, 24.25], [1.73, 5.51, 24.47], [6.24, 2.36, 24.33], [7.89, 3.98, 25.92], [7.81, 15.87, 26.34], [3.68, 3.25, 26.83], [4.16, 15.56, 26.97], [2.21, 0.54, 28.66], [4.63, 6.42, 28.33], [1.58, 13.55, 6.57], [6.37, 10.37, 6.57], [7.96, 11.96, 8.22], [7.97, 7.99, 8.65], [3.98, 11.97, 8.65], [3.99, 7.98, 9.42], [2.31, 9.65, 10.92], [5.65, 14.28, 10.91], [1.64, 13.6, 10.96], [6.32, 10.32, 10.96], [0.0, 11.96, 12.58], [0.0, 7.97, 13.12], [3.99, 11.96, 13.12], [3.99, 7.97, 13.66], [2.38, 9.57, 15.32], [5.59, 14.34, 15.32], [1.6, 13.56, 15.35], [6.37, 10.36, 15.35], [0.0, 11.96, 17.01], [0.0, 7.97, 17.55], [3.99, 11.96, 17.55], [3.99, 7.97, 18.08], [2.38, 9.57, 19.74], [5.59, 14.34, 19.74], [1.6, 13.56, 19.78], [6.37, 10.36, 19.78], [0.0, 11.96, 21.44], [0.0, 7.97, 21.97], [3.99, 11.96, 21.97], [3.99, 7.97, 22.51], [2.29, 9.67, 24.06], [5.7, 14.24, 23.99], [1.69, 13.59, 24.28], [6.3, 10.25, 24.13], [0.03, 11.84, 25.71], [7.89, 7.9, 26.31], [4.25, 12.09, 26.4], [3.6, 8.49, 26.77], [2.53, 10.06, 29.01], [5.87, 14.15, 28.64], [2.62, 6.1, 53.61], [4.61, 9.79, 53.91], [2.62, 10.37, 52.52], [4.61, 7.38, 52.97], [2.61, 12.73, 51.83], [2.62, 8.35, 51.08], [4.6, 15.59, 50.18], [4.61, 13.05, 50.23], [4.61, 10.9, 48.9], [2.61, 9.35, 48.78], [2.62, 5.24, 48.67], [2.61, 0.05, 48.37], [4.61, 7.42, 48.27], [4.61, 3.46, 48.31], [2.62, 13.43, 48.19], [4.61, 15.46, 46.24], [2.61, 9.54, 46.16], [2.62, 5.5, 46.1], [4.61, 12.89, 46.1], [4.61, 7.8, 45.7], [4.61, 3.67, 45.65], [2.62, 2.09, 45.54], [2.61, 15.9, 44.24], [2.62, 13.34, 44.27], [4.61, 4.24, 43.14], [2.61, 7.52, 43.07], [4.61, 10.64, 43.04], [4.61, 0.12, 42.63], [2.62, 11.53, 41.86], [2.61, 5.35, 41.75], [4.61, 8.44, 41.57], [4.61, 2.26, 41.46], [2.62, 13.68, 40.7], [2.61, 3.14, 40.28], [4.61, 6.26, 40.24], [2.61, 9.56, 40.18], [4.61, 0.44, 39.05], [4.61, 13.81, 39.09], [4.6, 11.69, 37.77], [2.61, 10.12, 37.67], [2.62, 5.99, 37.62], [2.61, 0.91, 37.23], [4.6, 8.29, 37.22], [4.61, 4.24, 37.16], [2.62, 14.28, 37.08], [4.59, 0.39, 35.11], [2.61, 10.37, 35.0], [2.62, 6.37, 35.01], [4.6, 13.7, 35.01], [4.6, 8.62, 34.64], [4.63, 4.57, 34.58], [2.66, 3.12, 33.78], [2.59, 0.58, 33.17], [2.6, 13.99, 33.18], [4.62, 5.71, 32.09], [4.56, 0.9, 31.53], [2.46, 6.5, 30.44], [4.42, 3.33, 31.2], [2.47, 3.94, 29.72], [3.27, 8.88, 30.96], [6.6, 6.1, 53.61], [0.63, 9.79, 53.91], [6.6, 10.37, 52.52], [0.62, 7.38, 52.97], [6.6, 12.73, 51.83], [6.6, 8.35, 51.08], [0.62, 15.59, 50.18], [0.62, 13.05, 50.23], [0.62, 10.9, 48.9], [6.6, 9.35, 48.78], [6.6, 5.24, 48.67], [6.59, 0.05, 48.37], [0.62, 7.42, 48.27], [0.62, 3.46, 48.31], [6.6, 13.43, 48.19], [0.62, 15.46, 46.24], [6.6, 9.54, 46.16], [6.6, 5.5, 46.1], [0.63, 12.89, 46.1], [0.62, 7.8, 45.7], [0.62, 3.67, 45.65], [6.6, 2.09, 45.54], [6.6, 15.9, 44.24], [6.6, 13.34, 44.27], [0.62, 4.24, 43.14], [6.6, 7.52, 43.07], [0.62, 10.64, 43.04], [0.62, 0.12, 42.63], [6.6, 11.53, 41.86], [6.6, 5.35, 41.75], [0.62, 8.44, 41.57], [0.62, 2.26, 41.46], [6.6, 13.68, 40.7], [6.6, 3.14, 40.28], [0.62, 6.26, 40.24], [6.6, 9.56, 40.18], [0.62, 0.44, 39.05], [0.63, 13.81, 39.09], [0.62, 11.69, 37.77], [6.6, 10.12, 37.67], [6.6, 5.99, 37.62], [6.6, 0.91, 37.23], [0.62, 8.29, 37.22], [0.62, 4.24, 37.16], [6.6, 14.28, 37.08], [0.63, 0.4, 35.1], [6.6, 10.36, 34.99], [6.6, 6.38, 35.03], [0.62, 13.71, 35.01], [0.63, 8.62, 34.66], [0.63, 4.52, 34.58], [6.59, 3.08, 33.9], [6.53, 0.6, 33.16], [6.59, 14.0, 33.19], [0.55, 5.59, 32.18], [0.57, 0.89, 31.57], [6.58, 6.03, 30.4], [0.5, 3.27, 31.11], [6.45, 3.58, 29.62], [0.38, 7.21, 29.19]], "relaxed_positions_A": [[1.58, 5.58, 6.57], [6.37, 2.4, 6.57], [7.96, 3.99, 8.22], [7.97, 0.02, 8.65], [3.98, 4.0, 8.65], [3.99, 0.01, 9.42], [2.31, 1.67, 10.92], [5.65, 6.31, 10.91], [1.64, 5.63, 10.96], [6.32, 2.35, 10.96], [0.0, 3.99, 12.58], [0.0, 0.0, 13.12], [3.99, 3.99, 13.12], [3.99, 0.0, 13.66], [2.38, 1.6, 15.32], [5.59, 6.37, 15.32], [1.6, 5.59, 15.35], [6.37, 2.38, 15.35], [0.0, 3.99, 17.01], [0.0, 0.0, 17.55], [3.99, 3.99, 17.55], [3.99, 0.0, 18.08], [2.38, 1.6, 19.74], [5.59, 6.37, 19.74], [1.6, 5.59, 19.78], [6.37, 2.38, 19.78], [0.0, 3.99, 21.44], [0.0, 0.0, 21.97], [3.99, 3.99, 21.97], [3.99, 0.0, 22.51], [2.39, 1.55, 24.18], [5.58, 6.36, 24.16], [1.69, 5.62, 24.4], [6.37, 2.37, 24.39], [7.97, 4.05, 25.93], [7.87, 15.8, 26.47], [3.89, 3.75, 26.65], [4.24, 15.47, 26.9], [2.48, 0.96, 28.43], [4.34, 7.12, 28.24], [1.58, 13.55, 6.57], [6.37, 10.37, 6.57], [7.96, 11.96, 8.22], [7.97, 7.99, 8.65], [3.98, 11.97, 8.65], [3.99, 7.98, 9.42], [2.31, 9.65, 10.92], [5.65, 14.28, 10.91], [1.64, 13.6, 10.96], [6.32, 10.32, 10.96], [0.0, 11.96, 12.58], [0.0, 7.97, 13.12], [3.99, 11.96, 13.12], [3.99, 7.97, 13.66], [2.38, 9.57, 15.32], [5.59, 14.34, 15.32], [1.6, 13.56, 15.35], [6.37, 10.36, 15.35], [0.0, 11.96, 17.01], [0.0, 7.97, 17.55], [3.99, 11.96, 17.55], [3.99, 7.97, 18.08], [2.38, 9.57, 19.74], [5.59, 14.34, 19.74], [1.6, 13.56, 19.78], [6.37, 10.36, 19.78], [0.0, 11.96, 21.44], [0.0, 7.97, 21.97], [3.99, 11.96, 21.97], [3.99, 7.97, 22.51], [2.39, 9.58, 24.15], [5.67, 14.26, 24.01], [1.65, 13.56, 24.21], [6.27, 10.3, 24.22], [-0.08, 12.0, 25.73], [8.01, 8.12, 26.36], [3.97, 11.95, 26.45], [1.43, 10.84, 28.49], [3.11, 10.56, 30.68], [5.79, 13.96, 28.63], [2.63, 6.08, 53.48], [4.62, 9.77, 53.79], [2.63, 10.35, 52.4], [4.62, 7.36, 52.85], [2.62, 12.71, 51.71], [2.62, 8.33, 50.96], [4.61, 15.57, 50.06], [4.62, 13.03, 50.11], [4.61, 10.88, 48.78], [2.62, 9.33, 48.66], [2.62, 5.22, 48.54], [2.62, 0.03, 48.25], [4.61, 7.4, 48.15], [4.61, 3.44, 48.19], [2.62, 13.41, 48.06], [4.61, 15.44, 46.11], [2.62, 9.52, 46.04], [2.63, 5.48, 45.98], [4.62, 12.87, 45.98], [4.62, 7.78, 45.58], [4.62, 3.65, 45.53], [2.62, 2.07, 45.42], [2.62, 15.88, 44.12], [2.62, 13.32, 44.15], [4.61, 4.22, 43.01], [2.62, 7.5, 42.95], [4.62, 10.62, 42.92], [4.62, 0.09, 42.51], [2.62, 11.51, 41.74], [2.62, 5.33, 41.63], [4.61, 8.42, 41.44], [4.61, 2.24, 41.34], [2.63, 13.66, 40.57], [2.62, 3.12, 40.16], [4.61, 6.24, 40.12], [2.62, 9.54, 40.06], [4.62, 0.42, 38.93], [4.62, 13.79, 38.96], [4.61, 11.67, 37.65], [2.62, 10.1, 37.55], [2.62, 5.97, 37.5], [2.62, 0.89, 37.11], [4.61, 8.27, 37.1], [4.61, 4.22, 37.04], [2.62, 14.26, 36.96], [4.6, 0.33, 35.02], [2.62, 10.38, 34.94], [2.64, 6.36, 34.89], [4.61, 13.68, 34.85], [4.57, 8.6, 34.49], [4.67, 4.54, 34.42], [2.68, 3.03, 33.91], [2.58, 0.63, 33.03], [2.61, 14.03, 33.02], [4.68, 5.49, 31.93], [4.57, 0.9, 31.43], [2.45, 6.55, 30.38], [4.4, 3.25, 30.83], [2.46, 4.09, 29.5], [2.54, 8.57, 31.94], [6.61, 6.08, 53.48], [0.63, 9.77, 53.79], [6.61, 10.35, 52.4], [0.63, 7.36, 52.85], [6.61, 12.71, 51.71], [6.61, 8.33, 50.96], [0.63, 15.57, 50.06], [0.63, 13.03, 50.11], [0.63, 10.88, 48.78], [6.61, 9.33, 48.66], [6.61, 5.22, 48.54], [6.6, 0.03, 48.25], [0.63, 7.4, 48.15], [0.63, 3.44, 48.19], [6.61, 13.41, 48.06], [0.63, 15.44, 46.11], [6.61, 9.52, 46.04], [6.61, 5.48, 45.98], [0.63, 12.87, 45.98], [0.63, 7.78, 45.58], [0.63, 3.65, 45.53], [6.61, 2.07, 45.42], [6.61, 15.88, 44.12], [6.61, 13.32, 44.15], [0.63, 4.22, 43.01], [6.61, 7.5, 42.95], [0.63, 10.62, 42.92], [0.63, 0.09, 42.51], [6.61, 11.51, 41.74], [6.61, 5.33, 41.63], [0.63, 8.42, 41.44], [0.63, 2.24, 41.34], [6.61, 13.66, 40.57], [6.61, 3.12, 40.16], [0.63, 6.24, 40.12], [6.61, 9.54, 40.06], [0.63, 0.42, 38.93], [0.63, 13.79, 38.96], [0.63, 11.67, 37.65], [6.6, 10.1, 37.55], [6.61, 5.97, 37.5], [6.6, 0.89, 37.11], [0.63, 8.27, 37.1], [0.63, 4.22, 37.04], [6.61, 14.26, 36.96], [0.65, 0.34, 35.01], [6.6, 10.37, 34.87], [6.59, 6.37, 34.92], [0.62, 13.69, 34.85], [0.67, 8.62, 34.47], [0.64, 4.47, 34.41], [6.6, 2.93, 34.22], [6.55, 0.67, 33.04], [6.6, 14.05, 33.04], [0.46, 5.44, 32.08], [0.55, 0.96, 31.43], [6.28, 6.04, 29.91], [0.48, 3.32, 30.83], [6.42, 3.51, 29.28], [0.31, 7.18, 29.18]], "largest_force_eV_per_A": 0.047}, "notes_on_the_results": {"warnings": ["BaTe₃'s bare levels, and so the dipole, are those of its partly filled plane, and may be far from a real surface's. So may the line-up, where the crystals hardly bond.", "Bi₂In₄S₉'s bare levels, and so the dipole, are those of its partly filled plane, and may be far from a real surface's. So may the line-up, where the crystals hardly bond.", "The joined cell has rearranged, moving an atom of Te in BaTe₃ by 4.1 Å and an atom of S in Bi₂In₄S₉ by 3.9 Å, and another search could end elsewhere.", "The crystals have begun to react or mix, and the values include that. These atoms have lost at least half of their shortest bonds to their own crystal, and are bonded to the other: 1 Te of BaTe₃ (from Te to In) and 1 S of Bi₂In₄S₉ (from In to Te).", "The comparison with measurements had no search of the whole zone, and took every spin–orbit shift from r²SCAN, so it doesn't test how the edges of Bi₂In₄S₉ are found here."]}, "run_times": ["structure search with the learned potential PET-MAD and D3 (200 atoms): 486 s on 16 vCPUs (AMD EPYC).", "r²SCAN+rVV10 potentials and edges of a bulk crystal in our DFT code, 2 runs (8 to 30 atoms): 6 to 28 s each on 16 vCPUs (AMD EPYC).", "HSE06 band edges of a bulk crystal in our DFT code (8 atoms): 32 s on 16 vCPUs (Intel Xeon).", "HSE06 band edges of a bulk crystal in our DFT code (30 atoms): 12 s on 60 vCPUs (AMD EPYC).", "r²SCAN+rVV10 relaxation of a slab in our DFT code, 3 runs (80 to 200 atoms): 100 to 1,380 s each on 16 vCPUs (AMD EPYC).", "r²SCAN+rVV10 single point of a slab in our DFT code (200 atoms): 310 s on 60 vCPUs (Intel Xeon).", "r²SCAN+rVV10 single point of a slab in our DFT code, 2 runs (80 to 120 atoms): 78 to 164 s each on 16 vCPUs (AMD EPYC).", "HSE06 band edges of BaTe₃, at listed points and over the zone, in our DFT code (8 atoms): 19 s on 16 vCPUs (AMD EPYC).", "HSE06 band edges of Bi₂In₄S₉, at listed points and over the zone, in our DFT code (30 atoms): 33 s on 16 vCPUs (AMD EPYC).", "HSE06 band edges of Bi₂In₄S₉ over the zone, without and with spin–orbit coupling, each started from r²SCAN, in our DFT code (30 atoms): 1,197 s on 16 vCPUs (Intel Xeon)."]}